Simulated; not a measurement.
{"title": "Ordered monolayers of R–PO(OH)₂ (R = octyl) on bare Mo(110)", "method": "Plane-wave PAW DFT in VASP 6.6.1, at 0 K with no vibrations. rev-vdW-DF2 relaxed the structures, and r²SCAN+rVV10, optB88-vdW and BEEF-vdW are single points on those. The three vdW-DFs use VASP's recommended PAW datasets at 500 eV, and r²SCAN+rVV10 harder ones at 600 eV. The single points have real-space projectors, a dipole correction and on a metal a finer mesh of k-points than the relaxations. Smearing is Gaussian, of 0.15 eV on a metal and otherwise 0.03, and energies are extrapolated to none. At each density, rigid molecules with extended chains were packed from random starts, the learned potential PET-MAD-S with D3 relaxed and varied the best of those, and DFT relaxed the lowest few. The free molecule is the lowest of up to four conformers, with its chain extended.", "known_errors": "This kind of calculation missed our marks against measured monolayers, each of which was compared at its measured density, or else at the one with the lowest energy per molecule. For 33 layers the change of work function was off by 0.5 to 0.6 eV (69 to 87%, by the functional), mostly too negative, which is about as poor as guessing one value. Only 8 of those were measured from a clean face, and there rev-vdW-DF2 was off by 0.4 eV (56%). The tilts of 22 were off by 23° (109%), mostly too large. The thicknesses of 13 were off by 18%, and the densities of 18 by 19%, both mostly too small. The energies are unchecked. A second, harder search of 55 random layers found a packing over 0.1 eV lower for 3 of them, by up to 0.3 eV (16%). It moved their changes of work function, which depend strongly on the packing, by about 0.14 eV (12%) on average, and by up to 1.6 eV. Finer k-points moved 16 layers' energies by at most 0.02 eV (0.3% on average). The layer is a perfect crystal with at most three molecules in its cell, on a flat face. So small a cell can space the heads unevenly, which overstates a layer's crowding. A real layer has disordered chains, domains and pinholes, and may rebuild the face, as thiolates do on Cu, Ag and Au by binding adatoms. The search started from the stated form of the head, with acidic protons free to move, so another form may be lower. No barrier to forming the layer, or to its falling apart, was calculated. The energies leave out the entropy that a gas loses on binding, and any solvent, so they don't by themselves say which density forms. ", "face": {"name": "bare Mo(110)", "made": "The slab was cut from the bulk crystal, with 4 atomic layers. The lowest 2 are held at the bulk's places. It keeps the lattice constants of r²SCAN+rVV10, and was relaxed again in each layer's own cell."}, "molecule": {"formula": "C₈H₁₉O₃P", "smiles": "OP(=O)(O)CCCCCCCC", "R": "octyl"}, "equation": "R–PO(OH)₂ → RPO₃* + H₂", "notation": "* marks what is on the face, and a negative energy is downhill from the clean face and the gas. A tilt is from the face's normal, and the thickness runs from the clean face's highest atom to each molecule's highest, both other than H, and is averaged over the cell's molecules. The change of work function is that of the vacuum level over the face, against that under the slab.", "layers": [{"molecules_per_nm²": 4.77, "area_per_molecule_Å²": 21.0, "molecules_in_the_cell": 1, "k_points": "9×10", "energy_of_the_equation_per_molecule_eV": {"rev-vdW-DF2": -3.77, "r²SCAN+rVV10": -3.96, "optB88-vdW": -4.17, "BEEF-vdW": -3.19}, "energy_per_area_in_rev-vdW-DF2_eV_per_nm²": -18.0, "change_of_work_function_eV": {"rev-vdW-DF2": -1.32, "r²SCAN+rVV10": -1.28, "optB88-vdW": -1.25, "BEEF-vdW": -1.1}, "work_function_of_the_clean_slab_eV": {"rev-vdW-DF2": 4.83, "r²SCAN+rVV10": 4.76, "optB88-vdW": 4.85, "BEEF-vdW": 4.79}, "tilt_of_each_tail_degrees": [35], "thickness_Å": 11.4, "gauche_bonds_within_the_cell's_tails": 0, "each_molecule's_bonds_to_the_face_Å": ["O–Mo 2.03, O–Mo 2.04, O–Mo 2.06"], "packings_relaxed_with_the_potential": 74, "DFT's_other_packings_above_it_eV_per_molecule": [0.3, 0.3]}, {"molecules_per_nm²": 4.09, "area_per_molecule_Å²": 24.5, "molecules_in_the_cell": 2, "k_points": "5×8", "energy_of_the_equation_per_molecule_eV": {"rev-vdW-DF2": -3.84, "r²SCAN+rVV10": -4.01, "optB88-vdW": -4.24, "BEEF-vdW": -3.38}, "energy_per_area_in_rev-vdW-DF2_eV_per_nm²": -15.7, "change_of_work_function_eV": {"rev-vdW-DF2": -1.33, "r²SCAN+rVV10": -1.33, "optB88-vdW": -1.28, "BEEF-vdW": -1.12}, "work_function_of_the_clean_slab_eV": {"rev-vdW-DF2": 4.84, "r²SCAN+rVV10": 4.77, "optB88-vdW": 4.85, "BEEF-vdW": 4.8}, "tilt_of_each_tail_degrees": [38, 48], "thickness_Å": 10.6, "gauche_bonds_within_the_cell's_tails": 0, "each_molecule's_bonds_to_the_face_Å": ["O–Mo 2.10, O–Mo 2.13, O–Mo 2.17, O–Mo 2.30", "O–Mo 2.05, O–Mo 2.08, O–Mo 2.10"], "packings_relaxed_with_the_potential": 78, "DFT's_other_packings_above_it_eV_per_molecule": [0.01, 0.02]}, {"molecules_per_nm²": 3.58, "area_per_molecule_Å²": 28.0, "molecules_in_the_cell": 1, "k_points": "8×8", "energy_of_the_equation_per_molecule_eV": {"rev-vdW-DF2": -3.92, "r²SCAN+rVV10": -4.13, "optB88-vdW": -4.29, "BEEF-vdW": -3.47}, "energy_per_area_in_rev-vdW-DF2_eV_per_nm²": -14.0, "change_of_work_function_eV": {"rev-vdW-DF2": -1.86, "r²SCAN+rVV10": -1.91, "optB88-vdW": -1.81, "BEEF-vdW": -1.65}, "work_function_of_the_clean_slab_eV": {"rev-vdW-DF2": 4.86, "r²SCAN+rVV10": 4.76, "optB88-vdW": 4.85, "BEEF-vdW": 4.79}, "tilt_of_each_tail_degrees": [51], "thickness_Å": 9.6, "gauche_bonds_within_the_cell's_tails": 0, "each_molecule's_bonds_to_the_face_Å": ["O–Mo 2.17, O–Mo 2.22, O–Mo 2.26, O–Mo 2.28, O–Mo 2.32"], "packings_relaxed_with_the_potential": 78, "DFT's_other_packings_above_it_eV_per_molecule": [0.02, 0.14]}], "between_the_densities": {"molecules_per_nm²_with_the_lowest_energy_per_molecule": {"rev-vdW-DF2": 3.58, "r²SCAN+rVV10": 3.58, "optB88-vdW": 3.58, "BEEF-vdW": 3.58}, "one_density_is_within_0.05_eV_of_the_lowest_in_every_method": true, "energy_of_each_added_molecule_eV": {"from 3.58 to 4.09 per nm²": {"rev-vdW-DF2": -3.3, "r²SCAN+rVV10": -3.2, "optB88-vdW": -3.9, "BEEF-vdW": -2.8}, "from 4.09 to 4.77 per nm²": {"rev-vdW-DF2": -3.3, "r²SCAN+rVV10": -3.7, "optB88-vdW": -3.8, "BEEF-vdW": -2.0}}, "note": "An added molecule's energy is a small difference between two layers, which magnifies their errors several times."}, "structure_of_one_layer": {"molecules_per_nm²": 4.77, "cell_Å": [[0.908, 5.134, 0.0], [-3.63, 2.567, 0.0], [0.0, 0.0, 42.0]], "atoms_Å": ["Mo -2.72 3.85 1.00 held", "Mo -1.82 5.13 3.22 held", "Mo -1.82 1.29 5.45", "Mo -0.90 2.56 7.65", "Mo 0.00 3.85 1.00 held", "Mo 0.00 0.00 3.22 held", "Mo -2.72 3.85 5.42", "Mo -1.80 5.14 7.65", "Mo -1.82 1.28 1.00 held", "Mo -0.91 2.57 3.22 held", "Mo 0.00 3.85 5.43", "Mo -0.02 0.02 7.62", "O -1.06 2.38 9.68", "P -2.36 1.68 10.17", "O -3.56 2.52 9.68", "O -2.58 0.22 9.67", "C -2.31 1.60 11.97", "C -3.47 0.81 12.59", "C -3.26 0.58 14.09", "C -4.36 -0.25 14.75", "C -4.10 -0.52 16.23", "C -5.19 -1.36 16.90", "C -4.90 -1.66 18.37", "C -5.99 -2.50 19.03", "H -2.26 2.63 12.35", "H -1.34 1.12 12.21", "H -4.42 1.33 12.40", "H -3.56 -0.16 12.07", "H -2.28 0.08 14.24", "H -3.18 1.56 14.60", "H -4.46 -1.21 14.21", "H -5.34 0.26 14.63", "H -3.12 -1.04 16.33", "H -3.99 0.44 16.77", "H -6.16 -0.84 16.81", "H -5.31 -2.31 16.35", "H -4.78 -0.71 18.92", "H -3.93 -2.18 18.45", "H -5.75 -2.73 20.08", "H -6.96 -1.98 19.02", "H -6.13 -3.46 18.50"]}, "run_times": ["rev-vdW-DF2 relaxation of a molecule in VASP, with the learned potential PET-MAD-S choosing the steps, 4 runs (31 atoms): 406 to 775 s each on 32 vCPUs (AMD EPYC).", "single points of a molecule in VASP, in rev-vdW-DF2, optB88-vdW, BEEF-vdW (31 atoms): 419 s on 32 vCPUs (AMD EPYC).", "single points of a molecule in VASP, in r²SCAN+rVV10 (31 atoms): 472 s on 32 vCPUs (AMD EPYC).", "rev-vdW-DF2 relaxation of a molecule in VASP, with the learned potential PET-MAD-S choosing the steps (2 atoms): 160 s on 8 vCPUs (AMD EPYC).", "single points of a molecule in VASP, in rev-vdW-DF2, optB88-vdW, BEEF-vdW (2 atoms): 206 s on 8 vCPUs (AMD EPYC).", "single points of a molecule in VASP, in r²SCAN+rVV10 (2 atoms): 183 s on 8 vCPUs (AMD EPYC).", "search over packings with the learned potential PET-MAD-S and D3, 2 runs (41 to 45 atoms): 233 to 245 s each on 16 vCPUs (AMD EPYC).", "rev-vdW-DF2 relaxation in VASP, with the learned potential PET-MAD-S choosing the steps, 13 runs (12 to 45 atoms): 530 to 4,354 s each on 16 vCPUs (AMD EPYC, Intel Xeon).", "single points in VASP, in rev-vdW-DF2, optB88-vdW, BEEF-vdW, 7 runs (12 to 45 atoms): 2,077 to 5,576 s each on 16 vCPUs (AMD EPYC, Intel Xeon).", "single points in VASP, in r²SCAN+rVV10, 6 runs (12 to 86 atoms): 1,374 to 7,788 s each on 32 vCPUs (AMD EPYC, Intel Xeon).", "single points in VASP, in rev-vdW-DF2, with spin, 2 runs (41 to 45 atoms): 742 to 1,271 s each on 16 vCPUs (AMD EPYC).", "search over packings with the learned potential PET-MAD-S and D3 (86 atoms): 424 s on 32 vCPUs (AMD EPYC).", "rev-vdW-DF2 relaxation in VASP, with the learned potential PET-MAD-S choosing the steps, 3 runs (86 atoms): 7,555 to 25,409 s each on 32 vCPUs (AMD EPYC, Intel Xeon).", "single points in VASP, in rev-vdW-DF2, optB88-vdW, BEEF-vdW (86 atoms): 3,843 s on 32 vCPUs (AMD EPYC).", "single points in VASP, in rev-vdW-DF2, with spin (86 atoms): 1,664 s on 32 vCPUs (AMD EPYC)."]}